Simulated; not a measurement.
{"material": "C2/c Ba₂ZnO₃(001) on F-43m AlP(110)", "family": "junctions of semiconductors and insulators", "design": {"substrate": "AlP", "film": "Ba2ZnO3", "fit": 1}, "method": "One abrupt interface between two stoichiometric slabs in vacuum, at 0 K, with the film strained to the substrate. Indices are on the axes of each space group's standard setting. Each crystal was relaxed beforehand in r²SCAN+rVV10 in VASP. The learned potential PET-MAD ranked its faces and endings, and with D3 chose the arrangement, and but for magnetic metals and some other magnets set the film's thinning and inner displacements and each slab's far face, which DFT holds as they are. r²SCAN+rVV10 in our DFT code (PAW, 480 eV, dipole correction) relaxed up to 6 Å on each side of the interface, and the same atoms of each slab alone, for up to three pairs of endings. The values are those of the pair with the highest work of separation less the cost of its two cuts, which is the potential's less what the bare slabs gain in DFT. Band edges are those of the unstrained bulk crystals in HSE06, plus any spin–orbit shift from r²SCAN in VASP, lined up by the atoms' potentials in each slab's middle, and followed to the interface along any field there.", "check_against_measurements": {"summary": "The valence offsets were compared with published measurements on 103 pairs, whatever face was measured, and the conduction offsets on 40, many of them derived from measured gaps. They were 0.91 and 0.93 eV off (root mean square). Half of the valence offsets were within 0.38 eV, but 19 missed by over 1 eV, and the worst by 3.9 eV. Sorted afterwards, those with a face that is said to be made neutral by a partly filled plane, or with a warning of a field, did no better than predicting no change, and those with a gap of over 6 eV were about 1.2 eV off. The work and the dipole are unchecked. About a fifth of the library was added after this comparison: most of its magnets, ordered alloys and semimetals, every crystal of over 24 atoms, and those with Pr, Nd or a noble gas.", "properties": {"valence offset": {"bar": "missed, with a mean error in a change of 0.92 eV, against a bar of 0.35 and 1.76 for predicting no change", "least_change_taken_as_resolved": "0.95 eV"}, "conduction offset": {"bar": "missed, with a mean error in a change of 0.70 eV, against a bar of 0.35 and 1.42 for predicting no change", "least_change_taken_as_resolved": "0.95 eV"}}}, "known_limit": "Our DFT code often warns that a k-mesh, which is shifted off Γ, lacks the crystal's symmetry. For 107 bulk crystals with that warning, the HSE06 gaps were within 0.1 eV of VASP's. Its effect on the slabs is untested.", "warnings": ["Nothing tests how far the two crystals would react in time, or whether this interface could be grown. Other faces, endings or oxygen contents can give very different values."], "substrate": {"formula": "AlP", "space_group": "F-43m", "lattice_lengths_A": [5.464, 5.464, 5.464], "face": "(110)", "cells_in_the_ending": 1, "outer_planes_before_relaxing": "AlP, AlP at 1.9 Å", "on_the_relaxed_bare_face": "each element's outermost atom lies at a depth of 0.0 Å for P and 0.6 Å for Al", "hse06_gap_eV": 2.27, "r2scan_rvv10_gap_without_spin_orbit_coupling_eV": 1.86, "spin_orbit_coupling_included": false, "bare_ionisation_energy_eV": 6.28, "bare_electron_affinity_eV": 4.02}, "film": {"formula": "Ba2ZnO3", "space_group": "C2/c", "lattice_lengths_A": [5.803, 11.328, 12.557], "face": "(001)", "cells_in_the_ending": 1, "outer_planes_before_relaxing": "O, Ba at 0.5 Å, BaO at 1.4 Å, Zn at 1.6 Å", "on_the_relaxed_bare_face": "each element's outermost atom lies at a depth of 0.0 Å for O, 0.3 Å for Ba and 1.4 Å for Zn", "note": "The lattice lengths are the unstrained crystal's, and the bare levels the strained film's.", "hse06_gap_eV": 4.47, "r2scan_rvv10_gap_without_spin_orbit_coupling_eV": 3.44, "spin_orbit_coupling_included": true, "bare_ionisation_energy_eV": 5.22, "bare_electron_affinity_eV": 0.75}, "fit": "4 cells of Ba₂ZnO₃(001) on 6 of AlP(110), with [010] along [001], in 126.6 Å² and 264 atoms; the film is strained by −0.1% and −3.5% in the plane and +1.8% along its normal", "values": {"valence_offset_eV": -1.18, "conduction_offset_eV": 1.02, "work_of_separation_J_per_m2": 1.73, "shortest_distance_across_A": 1.77, "interface_dipole_eV": -2.25, "alignment": "straddling (type I), with the lower conduction edge in AlP and the higher valence edge in AlP"}, "standard_errors": {}, "definitions": {"valence_offset_eV": "The film's valence edge less the substrate's.", "conduction_offset_eV": "The film's conduction edge less the substrate's.", "work_of_separation_J_per_m2": "The energy to part the interface into two relaxed slabs, with the film still strained.", "shortest_distance_across_A": "The shortest distance between an atom of the substrate and one of the film.", "interface_dipole_eV": "How far joining raises the film's levels against the substrate's, from where a common vacuum level puts them."}, "search": ["the learned potential PET-MAD, with D3's dispersion, relaxed 32 placings, and has a work of separation of 1.71 J/m² for this one", "AlP ends, before relaxing and in one cell of its face, in AlP, AlP at 1.9 Å", "Ba₂ZnO₃ ends, before relaxing and in one cell of its face, in O, Ba at 0.5 Å, BaO at 1.4 Å, Zn at 1.6 Å"], "other_endings": [], "bonding": "shortest distance across 1.77 Å (O–Al, the film's atom first); contacts within 1.17 times their covalent radii and 0.7 Å of both atoms' shortest: O–Al 3.2 per nm² at 1.77 Å, Ba–P 8.7 per nm² at 3.25–3.73 Å, Ba–Al 1.6 per nm² at 3.42–3.44 Å", "structure": {"cell_A": [[0.0, 10.927, 0.0], [-11.59, 0.0, 0.0], [0.0, 0.0, 50.4]], "symbols": "Al P Al P Al P Al P Al P Al P Al P Al P Al P Al P Al P Al P Al P Al P Al P Al P Al P Al P Al P Al P Al P Al P Al P Al P Al P Al P Al P Al P Al P Al P Al P Al P Al P Al P Al P Al P Al P Al P Al P Al P Al P Al P Al P Al P Al P Al P Al P Al P Al P Al P Al P Al P Al P Al P Al P Al P Al P Al P Al P Al P O Ba O Ba Zn O O Zn Ba O Ba O O Ba O Ba Zn O O Zn Ba O Ba O O Ba O Ba Zn O O Zn Ba O Ba O O Ba O Ba Zn O O Zn Ba O Ba O O Ba O Ba Zn O O Zn Ba O Ba O O Ba O Ba Zn O O Zn Ba O Ba O O Ba O Ba Zn O O Zn Ba O Ba O O Ba O Ba Zn O O Zn Ba O Ba O O Ba O Ba Zn O O Zn Ba O Ba O O Ba O Ba Zn O O Zn Ba O Ba O O Ba O Ba Zn O O Zn Ba O Ba O O Ba O Ba Zn O O Zn Ba O Ba O", "substrate_atoms": 120, "positions_from_the_learned_potential_A": [[-5.8, 2.33, 7.23], [-7.73, 1.22, 6.62], [-7.73, 0.0, 8.64], [-5.8, 4.1, 8.74], [-5.79, 2.72, 10.68], [-7.73, 1.34, 10.64], [-7.73, 0.0, 12.58], [-5.8, 4.1, 12.58], [-5.8, 2.73, 14.52], [-7.73, 1.37, 14.52], [-7.73, 0.0, 16.45], [-5.8, 4.1, 16.45], [-5.8, 2.73, 18.38], [-7.73, 1.37, 18.38], [-7.71, 0.01, 20.33], [-5.8, 4.1, 20.32], [-5.87, 2.88, 22.37], [-7.66, 1.34, 22.28], [-7.38, 10.84, 24.18], [-5.87, 4.24, 24.29], [-5.8, 7.79, 7.23], [-7.73, 6.69, 6.62], [-7.73, 5.47, 8.64], [-5.8, 9.56, 8.74], [-5.79, 8.18, 10.68], [-7.73, 6.81, 10.64], [-7.73, 5.46, 12.58], [-5.8, 9.56, 12.58], [-5.8, 8.2, 14.52], [-7.73, 6.83, 14.52], [-7.73, 5.46, 16.45], [-5.8, 9.56, 16.45], [-5.8, 8.2, 18.38], [-7.73, 6.83, 18.38], [-7.74, 5.47, 20.33], [-5.81, 9.52, 20.32], [-5.8, 8.07, 22.22], [-7.8, 6.81, 22.29], [-8.09, 5.39, 24.19], [-5.66, 9.29, 24.21], [-1.94, 2.33, 7.23], [-3.87, 1.22, 6.62], [-3.86, 0.0, 8.64], [-1.93, 4.1, 8.74], [-1.93, 2.72, 10.68], [-3.86, 1.34, 10.64], [-3.86, 0.0, 12.58], [-1.93, 4.1, 12.58], [-1.93, 2.73, 14.52], [-3.86, 1.37, 14.52], [-3.86, 0.0, 16.45], [-1.93, 4.1, 16.45], [-1.93, 2.73, 18.38], [-3.86, 1.37, 18.38], [-3.9, 0.0, 20.28], [-1.91, 4.09, 20.31], [-1.94, 2.68, 22.22], [-3.94, 1.41, 22.24], [-3.83, 10.31, 23.37], [-1.97, 3.98, 24.21], [-1.94, 7.79, 7.23], [-3.87, 6.69, 6.62], [-3.86, 5.47, 8.64], [-1.93, 9.56, 8.74], [-1.93, 8.18, 10.68], [-3.86, 6.81, 10.64], [-3.86, 5.46, 12.58], [-1.93, 9.56, 12.58], [-1.93, 8.2, 14.52], [-3.86, 6.83, 14.52], [-3.86, 5.46, 16.45], [-1.93, 9.56, 16.45], [-1.93, 8.2, 18.38], [-3.86, 6.83, 18.38], [-3.86, 5.44, 20.29], [-1.95, 9.56, 20.3], [-1.93, 8.15, 22.21], [-3.83, 6.78, 22.2], [-3.8, 5.48, 24.19], [-1.9, 9.43, 24.18], [-9.66, 2.33, 7.23], [-0.0, 1.22, 6.62], [-0.0, 0.0, 8.64], [-9.66, 4.1, 8.74], [-9.66, 2.72, 10.68], [-11.59, 1.34, 10.64], [0.0, 0.0, 12.58], [-9.66, 4.1, 12.58], [-9.66, 2.73, 14.52], [0.0, 1.37, 14.52], [0.0, 0.0, 16.45], [-9.66, 4.1, 16.45], [-9.66, 2.73, 18.38], [0.0, 1.37, 18.38], [-0.01, 10.9, 20.29], [-9.65, 4.07, 20.31], [-9.65, 2.61, 22.2], [-0.04, 1.31, 22.21], [-0.07, 0.01, 24.19], [-9.79, 3.81, 24.18], [-9.66, 7.79, 7.23], [-0.0, 6.69, 6.62], [-0.0, 5.47, 8.64], [-9.66, 9.56, 8.74], [-9.66, 8.18, 10.68], [-11.59, 6.81, 10.64], [0.0, 5.46, 12.58], [-9.66, 9.56, 12.58], [-9.66, 8.2, 14.52], [0.0, 6.83, 14.52], [0.0, 5.46, 16.45], [-9.66, 9.56, 16.45], [-9.66, 8.2, 18.38], [0.0, 6.83, 18.38], [-11.56, 5.46, 20.28], [-9.66, 9.56, 20.32], [-9.6, 8.34, 22.36], [-11.53, 6.87, 22.24], [-0.03, 4.84, 23.38], [-9.6, 9.69, 24.3], [-5.61, 6.77, 43.78], [-2.29, 6.82, 43.47], [-2.03, 9.06, 42.56], [-5.23, 8.72, 42.32], [-2.36, 0.03, 42.4], [-4.0, 0.16, 41.24], [-3.97, 6.57, 41.23], [-11.39, 0.07, 40.13], [-2.68, 8.75, 39.95], [-5.85, 9.11, 39.71], [-5.57, 6.65, 38.98], [-2.55, 6.61, 38.47], [-2.83, 9.87, 37.56], [-11.42, 9.84, 37.06], [-5.31, 7.39, 36.32], [-2.71, 7.75, 36.05], [-5.61, 5.51, 35.93], [-7.23, 5.48, 34.82], [-1.43, 9.92, 34.83], [-3.05, 5.51, 33.72], [-5.95, 7.75, 33.6], [-3.35, 7.39, 33.33], [-3.03, 9.84, 32.59], [-0.03, 9.87, 32.09], [-6.11, 6.61, 31.19], [-3.01, 6.67, 30.68], [-2.91, 9.17, 29.9], [-5.89, 8.73, 29.8], [-3.1, 0.12, 29.44], [-4.58, 0.26, 28.08], [-4.53, 6.53, 28.52], [-0.55, 10.85, 27.35], [-3.44, 8.78, 27.19], [-0.91, 8.97, 27.3], [-6.1, 6.81, 26.35], [-3.47, 6.44, 25.65], [-8.51, 1.3, 43.78], [-5.19, 1.36, 43.47], [-4.93, 3.6, 42.56], [-8.13, 3.26, 42.32], [-5.26, 5.49, 42.4], [-6.9, 5.62, 41.24], [-6.87, 1.1, 41.23], [-2.69, 5.54, 40.13], [-5.58, 3.28, 39.95], [-8.75, 3.64, 39.71], [-8.46, 1.18, 38.98], [-5.45, 1.14, 38.47], [-5.73, 4.4, 37.56], [-2.73, 4.37, 37.06], [-8.21, 1.93, 36.32], [-5.61, 2.28, 36.05], [-8.51, 0.05, 35.93], [-10.12, 0.02, 34.82], [-4.33, 4.46, 34.83], [-5.95, 0.05, 33.72], [-8.84, 2.28, 33.6], [-6.24, 1.93, 33.33], [-5.93, 4.37, 32.59], [-2.93, 4.4, 32.09], [-9.01, 1.14, 31.19], [-5.96, 1.19, 30.7], [-5.69, 3.62, 29.99], [-8.83, 3.28, 29.8], [-5.89, 5.5, 29.56], [-7.47, 5.57, 28.42], [-7.53, 1.06, 28.52], [-3.36, 5.39, 27.33], [-6.34, 3.17, 27.34], [-3.8, 3.54, 27.28], [-9.33, 1.35, 26.36], [-6.95, 0.84, 25.63], [-11.4, 6.77, 43.78], [-8.09, 6.82, 43.47], [-7.83, 9.06, 42.56], [-11.03, 8.72, 42.32], [-8.16, 0.03, 42.4], [-9.79, 0.16, 41.24], [-9.76, 6.57, 41.23], [-5.59, 0.07, 40.13], [-8.47, 8.75, 39.95], [-0.06, 9.11, 39.71], [-11.36, 6.65, 38.98], [-8.34, 6.61, 38.47], [-8.63, 9.87, 37.56], [-5.62, 9.84, 37.06], [-11.11, 7.39, 36.32], [-8.51, 7.75, 36.05], [-11.4, 5.51, 35.93], [-1.43, 5.48, 34.82], [-7.22, 9.92, 34.83], [-8.85, 5.51, 33.72], [-0.15, 7.75, 33.6], [-9.14, 7.39, 33.33], [-8.83, 9.84, 32.59], [-5.83, 9.87, 32.09], [-0.32, 6.61, 31.19], [-8.83, 6.64, 30.67], [-8.64, 9.08, 30.0], [-0.14, 8.74, 29.73], [-8.86, 0.03, 29.56], [-10.48, 0.06, 28.43], [-10.4, 6.55, 28.32], [-6.37, 10.86, 27.3], [-9.1, 8.63, 27.33], [-6.64, 8.97, 27.4], [-0.53, 6.98, 26.02], [-8.51, 6.3, 25.65], [-2.71, 1.3, 43.78], [-10.98, 1.36, 43.47], [-10.72, 3.6, 42.56], [-2.34, 3.26, 42.32], [-11.06, 5.49, 42.4], [-1.1, 5.62, 41.24], [-1.07, 1.1, 41.23], [-8.49, 5.54, 40.13], [-11.37, 3.28, 39.95], [-2.96, 3.64, 39.71], [-2.67, 1.18, 38.98], [-11.24, 1.14, 38.47], [-11.53, 4.4, 37.56], [-8.52, 4.37, 37.06], [-2.41, 1.93, 36.32], [-11.41, 2.28, 36.05], [-2.71, 0.05, 35.93], [-4.33, 0.02, 34.82], [-10.12, 4.46, 34.83], [-0.15, 0.05, 33.72], [-3.05, 2.28, 33.6], [-0.45, 1.93, 33.33], [-0.14, 4.37, 32.59], [-8.73, 4.4, 32.09], [-3.21, 1.14, 31.19], [-0.18, 1.2, 30.66], [-11.56, 3.67, 29.94], [-3.03, 3.28, 29.73], [-0.12, 5.55, 29.46], [-1.61, 5.62, 28.16], [-1.76, 1.14, 28.36], [-9.09, 5.4, 27.3], [-0.44, 3.31, 27.22], [-9.53, 3.56, 27.4], [-3.32, 1.53, 26.04], [-0.36, 0.95, 25.67]], "relaxed_positions_A": [[-5.8, 2.33, 7.23], [-7.73, 1.22, 6.62], [-7.73, 0.0, 8.64], [-5.8, 4.1, 8.74], [-5.79, 2.72, 10.68], [-7.73, 1.34, 10.64], [-7.73, 0.0, 12.58], [-5.8, 4.1, 12.58], [-5.8, 2.73, 14.52], [-7.73, 1.37, 14.52], [-7.73, 0.0, 16.45], [-5.8, 4.1, 16.45], [-5.8, 2.73, 18.38], [-7.73, 1.37, 18.38], [-7.72, 0.01, 20.33], [-5.8, 4.1, 20.33], [-5.87, 2.88, 22.38], [-7.66, 1.34, 22.29], [-7.37, 10.86, 24.2], [-5.89, 4.26, 24.3], [-5.8, 7.79, 7.23], [-7.73, 6.69, 6.62], [-7.73, 5.47, 8.64], [-5.8, 9.56, 8.74], [-5.79, 8.18, 10.68], [-7.73, 6.81, 10.64], [-7.73, 5.46, 12.58], [-5.8, 9.56, 12.58], [-5.8, 8.2, 14.52], [-7.73, 6.83, 14.52], [-7.73, 5.46, 16.45], [-5.8, 9.56, 16.45], [-5.8, 8.2, 18.38], [-7.73, 6.83, 18.38], [-7.74, 5.48, 20.33], [-5.81, 9.53, 20.33], [-5.8, 8.08, 22.24], [-7.8, 6.82, 22.29], [-8.1, 5.41, 24.2], [-5.65, 9.29, 24.23], [-1.94, 2.33, 7.23], [-3.87, 1.22, 6.62], [-3.86, 0.0, 8.64], [-1.93, 4.1, 8.74], [-1.93, 2.72, 10.68], [-3.86, 1.34, 10.64], [-3.86, 0.0, 12.58], [-1.93, 4.1, 12.58], [-1.93, 2.73, 14.52], [-3.86, 1.37, 14.52], [-3.86, 0.0, 16.45], [-1.93, 4.1, 16.45], [-1.93, 2.73, 18.38], [-3.86, 1.37, 18.38], [-3.9, 0.0, 20.28], [-1.92, 4.09, 20.31], [-1.94, 2.69, 22.23], [-3.93, 1.41, 22.25], [-3.83, 10.32, 23.39], [-1.97, 3.98, 24.22], [-1.94, 7.79, 7.23], [-3.87, 6.69, 6.62], [-3.86, 5.47, 8.64], [-1.93, 9.56, 8.74], [-1.93, 8.18, 10.68], [-3.86, 6.81, 10.64], [-3.86, 5.46, 12.58], [-1.93, 9.56, 12.58], [-1.93, 8.2, 14.52], [-3.86, 6.83, 14.52], [-3.86, 5.46, 16.45], [-1.93, 9.56, 16.45], [-1.93, 8.2, 18.38], [-3.86, 6.83, 18.38], [-3.86, 5.44, 20.3], [-1.95, 9.56, 20.3], [-1.94, 8.15, 22.22], [-3.84, 6.78, 22.22], [-3.79, 5.49, 24.21], [-1.9, 9.43, 24.2], [-9.66, 2.33, 7.23], [-0.0, 1.22, 6.62], [-0.0, 0.0, 8.64], [-9.66, 4.1, 8.74], [-9.66, 2.72, 10.68], [-11.59, 1.34, 10.64], [0.0, 0.0, 12.58], [-9.66, 4.1, 12.58], [-9.66, 2.73, 14.52], [0.0, 1.37, 14.52], [0.0, 0.0, 16.45], [-9.66, 4.1, 16.45], [-9.66, 2.73, 18.38], [0.0, 1.37, 18.38], [-0.01, 10.91, 20.3], [-9.64, 4.07, 20.32], [-9.65, 2.61, 22.22], [-0.04, 1.32, 22.22], [-0.08, 0.02, 24.21], [-9.8, 3.81, 24.21], [-9.66, 7.79, 7.23], [-0.0, 6.69, 6.62], [-0.0, 5.47, 8.64], [-9.66, 9.56, 8.74], [-9.66, 8.18, 10.68], [-11.59, 6.81, 10.64], [0.0, 5.46, 12.58], [-9.66, 9.56, 12.58], [-9.66, 8.2, 14.52], [0.0, 6.83, 14.52], [0.0, 5.46, 16.45], [-9.66, 9.56, 16.45], [-9.66, 8.2, 18.38], [0.0, 6.83, 18.38], [-11.56, 5.46, 20.28], [-9.66, 9.56, 20.33], [-9.6, 8.34, 22.37], [-11.53, 6.87, 22.25], [-0.03, 4.85, 23.4], [-9.59, 9.71, 24.31], [-5.6, 6.77, 43.79], [-2.29, 6.82, 43.48], [-2.03, 9.06, 42.58], [-5.23, 8.72, 42.33], [-2.36, 0.03, 42.41], [-3.99, 0.16, 41.26], [-3.96, 6.57, 41.24], [-11.38, 0.08, 40.14], [-2.67, 8.75, 39.96], [-5.85, 9.11, 39.72], [-5.56, 6.65, 39.0], [-2.54, 6.61, 38.48], [-2.83, 9.87, 37.57], [-11.41, 9.84, 37.08], [-5.31, 7.39, 36.34], [-2.71, 7.75, 36.06], [-5.6, 5.52, 35.94], [-7.22, 5.48, 34.83], [-1.42, 9.92, 34.84], [-3.05, 5.51, 33.73], [-5.94, 7.75, 33.61], [-3.34, 7.39, 33.34], [-3.03, 9.84, 32.6], [-0.03, 9.87, 32.1], [-6.11, 6.61, 31.2], [-3.0, 6.66, 30.69], [-2.9, 9.16, 29.92], [-5.88, 8.73, 29.8], [-3.09, 0.11, 29.45], [-4.58, 0.25, 28.1], [-4.53, 6.53, 28.53], [-0.55, 10.84, 27.36], [-3.43, 8.78, 27.2], [-0.9, 8.97, 27.32], [-6.11, 6.82, 26.36], [-3.47, 6.44, 25.68], [-8.5, 1.3, 43.79], [-5.18, 1.36, 43.48], [-4.92, 3.6, 42.58], [-8.13, 3.26, 42.33], [-5.26, 5.5, 42.41], [-6.89, 5.63, 41.26], [-6.86, 1.1, 41.24], [-2.69, 5.54, 40.14], [-5.57, 3.28, 39.96], [-8.75, 3.64, 39.72], [-8.46, 1.18, 39.0], [-5.44, 1.14, 38.48], [-5.73, 4.4, 37.57], [-2.72, 4.37, 37.08], [-8.2, 1.93, 36.34], [-5.61, 2.29, 36.06], [-8.5, 0.05, 35.94], [-10.12, 0.02, 34.83], [-4.32, 4.46, 34.84], [-5.94, 0.05, 33.73], [-8.84, 2.28, 33.61], [-6.24, 1.93, 33.34], [-5.93, 4.37, 32.6], [-2.93, 4.4, 32.1], [-9.0, 1.14, 31.2], [-5.96, 1.18, 30.7], [-5.68, 3.61, 30.02], [-8.82, 3.28, 29.8], [-5.89, 5.49, 29.57], [-7.47, 5.55, 28.44], [-7.53, 1.06, 28.53], [-3.36, 5.39, 27.34], [-6.33, 3.16, 27.34], [-3.79, 3.52, 27.3], [-9.33, 1.35, 26.39], [-6.94, 0.85, 25.65], [-11.4, 6.77, 43.79], [-8.08, 6.82, 43.48], [-7.82, 9.06, 42.58], [-11.02, 8.72, 42.33], [-8.15, 0.03, 42.41], [-9.79, 0.16, 41.26], [-9.76, 6.57, 41.24], [-5.59, 0.08, 40.14], [-8.47, 8.75, 39.96], [-0.05, 9.11, 39.72], [-11.36, 6.65, 39.0], [-8.34, 6.61, 38.48], [-8.62, 9.87, 37.57], [-5.62, 9.84, 37.08], [-11.1, 7.39, 36.34], [-8.5, 7.75, 36.06], [-11.4, 5.52, 35.94], [-1.43, 5.48, 34.83], [-7.22, 9.92, 34.84], [-8.84, 5.51, 33.73], [-0.15, 7.75, 33.61], [-9.14, 7.39, 33.34], [-8.82, 9.84, 32.6], [-5.82, 9.87, 32.1], [-0.31, 6.61, 31.2], [-8.83, 6.63, 30.66], [-8.62, 9.08, 30.02], [-0.14, 8.74, 29.74], [-8.85, 0.02, 29.57], [-10.48, 0.04, 28.45], [-10.4, 6.55, 28.33], [-6.38, 10.86, 27.31], [-9.11, 8.62, 27.33], [-6.65, 8.98, 27.42], [-0.53, 6.96, 26.04], [-8.52, 6.31, 25.66], [-2.71, 1.3, 43.79], [-10.98, 1.36, 43.48], [-10.72, 3.6, 42.58], [-2.33, 3.26, 42.33], [-11.05, 5.5, 42.41], [-1.1, 5.63, 41.26], [-1.07, 1.1, 41.24], [-8.48, 5.54, 40.14], [-11.37, 3.28, 39.96], [-2.95, 3.64, 39.72], [-2.67, 1.18, 39.0], [-11.24, 1.14, 38.48], [-11.52, 4.4, 37.57], [-8.52, 4.37, 37.08], [-2.41, 1.93, 36.34], [-11.4, 2.29, 36.06], [-2.71, 0.05, 35.94], [-4.32, 0.02, 34.83], [-10.12, 4.46, 34.84], [-0.15, 0.05, 33.73], [-3.04, 2.28, 33.61], [-0.45, 1.93, 33.34], [-0.13, 4.37, 32.6], [-8.72, 4.4, 32.1], [-3.21, 1.14, 31.2], [-0.18, 1.19, 30.67], [-11.55, 3.66, 29.97], [-3.02, 3.28, 29.74], [-0.11, 5.54, 29.47], [-1.61, 5.61, 28.18], [-1.76, 1.14, 28.38], [-9.09, 5.39, 27.3], [-0.45, 3.32, 27.23], [-9.55, 3.56, 27.42], [-3.3, 1.51, 26.05], [-0.37, 0.95, 25.69]], "largest_force_eV_per_A": 0.044}, "run_times": ["structure search with the learned potential PET-MAD and D3 (264 atoms): 365 s on 16 vCPUs (Intel Xeon).", "r²SCAN+rVV10 potentials and edges of a bulk crystal in our DFT code, 2 runs (2 to 24 atoms): 12 to 14 s each on 16 vCPUs (AMD EPYC).", "HSE06 band edges of a bulk crystal in our DFT code (2 atoms): 4 s on 16 vCPUs (AMD EPYC).", "HSE06 band edges of a bulk crystal in our DFT code (24 atoms): 9 s on 60 vCPUs (AMD EPYC).", "r²SCAN+rVV10 relaxation of a slab in our DFT code, 3 runs (120 to 264 atoms): 81 to 884 s each on 16 vCPUs (Intel Xeon).", "r²SCAN+rVV10 single point of a slab in our DFT code, 3 runs (120 to 264 atoms): 60 to 232 s each on 16 vCPUs (Intel Xeon)."]}